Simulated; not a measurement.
{"material": "amorphous Si₇₁Ta₂₉ oxynitride with 23% N", "family": "silicate, aluminate and oxynitride glasses", "design": {"Al": 0, "Mg": 0, "Sr": 0, "La": 0, "Y": 0, "Sc": 0, "Ta": 29, "Ti": 0, "nitrogen": 23}, "nominal_atomic_percent": {"Si": 24.28, "Ta": 9.92, "O": 50.66, "N": 15.13}, "method": "One small cell of this glass, which a learned potential quenched from the melt. r²SCAN in the DFT code relaxed the atoms without spin, in a cell whose volume the potential had set, and HSE06 was run on the result. A gap lies between a cell's highest filled and lowest empty levels at Γ, so tail and defect states count. The formation energy is from the elements' crystals and O₂ and N₂ molecules, with no correction. The quench is many orders of magnitude faster than any real melt's, and the glass has no hydrogen or pores, so a deposited film may be denser or lighter. This composition may crystallise, unmix or lose nitrogen when it is really melted.", "check_against_measurements": "None of these values has been checked against measurements.", "atoms_in_the_cell": {"N": 12, "O": 40, "Si": 19, "Ta": 8}, "shows_crystalline_order": false, "formation_energy_ev_per_atom": -2.369, "r2scan_gap_ev": 2.668, "hse06_gap_ev": 3.63, "relaxation": {"converged": true, "steps": 9, "energy_change_ev": -0.346, "largest_force_left_ev_per_angstrom": 0.03}, "structure_from_the_learned_potential": {"cubic_cell_side_angstrom": 10.458, "positions_angstrom": {"N": [[6.75, 7.751, 0.587], [1.474, 1.572, 7.375], [4.758, 6.934, 2.494], [1.957, 9.823, 8.951], [2.814, 7.559, 8.29], [4.602, 2.515, 6.692], [7.784, 5.291, 9.081], [2.892, 5.162, 1.475], [1.095, 3.538, 2.008], [0.553, 6.468, 2.033], [3.893, 2.505, 1.718], [7.126, 5.49, 1.713]], "O": [[10.12, 7.708, 4.351], [3.019, 3.613, 8.831], [4.911, 4.954, 7.787], [5.19, 8.621, 9.059], [8.246, 9.214, 5.649], [8.936, 7.799, 8.07], [7.365, 10.089, 9.401], [1.734, 4.07, 6.593], [5.27, 2.672, 9.396], [7.973, 10.368, 2.89], [2.876, 3.901, 4.025], [8.968, 0.748, 0.628], [6.462, 7.043, 7.484], [2.578, 1.302, 4.536], [3.241, 9.796, 6.512], [4.276, 7.024, 5.86], [8.718, 6.174, 6.346], [9.993, 9.061, 1.794], [6.694, 2.764, 1.568], [7.051, 7.853, 3.458], [8.906, 3.552, 2.674], [6.697, 1.046, 5.107], [10.225, 1.205, 2.82], [8.057, 2.295, 9.241], [5.08, 9.394, 4.292], [5.511, 10.421, 0.643], [0.84, 8.611, 6.657], [9.774, 3.797, 7.964], [0.859, 4.793, 10.005], [2.258, 7.877, 3.782], [0.719, 7.912, 10.196], [1.149, 5.693, 4.662], [0.304, 3.179, 4.53], [9.776, 0.285, 8.613], [4.643, 6.182, 10.095], [3.074, 7.914, 0.627], [0.909, 1.999, 9.73], [6.6, 3.799, 4.004], [9.117, 6.796, 0.34], [7.355, 3.404, 6.995]], "Si": [[2.23, 8.931, 7.452], [1.54, 4.155, 4.99], [10.35, 2.835, 2.984], [4.469, 3.453, 8.175], [2.823, 3.644, 2.376], [8.53, 0.753, 9.548], [10.277, 7.638, 1.025], [8.223, 3.693, 8.4], [3.847, 6.492, 1.048], [2.2, 8.304, 9.763], [7.651, 6.208, 0.182], [1.197, 5.033, 1.13], [9.358, 0.093, 2.028], [0.911, 0.702, 8.736], [7.342, 3.952, 2.502], [6.216, 9.187, 10.174], [6.436, 7.061, 2.163], [0.902, 6.914, 3.658], [7.955, 6.509, 7.786]], "Ta": [[1.156, 3.481, 8.455], [5.27, 1.903, 0.696], [9.572, 7.945, 6.191], [4.7, 6.844, 8.245], [7.009, 9.642, 4.295], [2.992, 1.242, 6.226], [6.267, 2.769, 5.616], [4.094, 7.763, 4.219]]}}, "structure_relaxed_by_dft": {"cubic_cell_side_angstrom": 10.458, "positions_angstrom": {"N": [[6.784, 7.764, 0.607], [1.511, 1.573, 7.28], [4.757, 7.037, 2.511], [1.985, 9.81, 8.849], [2.829, 7.505, 8.302], [4.623, 2.492, 6.698], [7.741, 5.284, 9.107], [2.901, 5.19, 1.519], [1.115, 3.551, 2.017], [0.538, 6.461, 1.997], [3.913, 2.512, 1.722], [7.152, 5.526, 1.769]], "O": [[10.052, 7.602, 4.383], [3.023, 3.547, 8.848], [4.905, 4.953, 7.849], [5.17, 8.612, 9.153], [8.188, 9.199, 5.683], [8.866, 7.777, 8.066], [7.37, 10.073, 9.37], [1.718, 4.122, 6.599], [5.289, 2.66, 9.417], [7.95, 10.456, 2.866], [2.908, 3.875, 4.041], [9.016, 0.715, 0.578], [6.397, 7.052, 7.514], [2.709, 1.319, 4.582], [3.17, 9.611, 6.335], [4.299, 7.01, 5.614], [8.617, 6.159, 6.337], [9.92, 9.035, 1.831], [6.749, 2.812, 1.571], [7.084, 7.944, 3.435], [8.924, 3.559, 2.736], [6.746, 1.102, 5.148], [10.249, 1.195, 2.788], [8.047, 2.263, 9.235], [5.133, 9.528, 4.281], [5.546, 10.427, 0.684], [0.784, 8.49, 6.685], [9.758, 3.799, 7.99], [0.911, 4.811, 9.993], [2.167, 7.883, 3.735], [0.679, 8.047, 10.187], [1.137, 5.633, 4.596], [0.363, 3.108, 4.531], [9.791, 0.271, 8.536], [4.681, 6.167, 10.198], [3.029, 7.905, 0.622], [0.883, 1.996, 9.647], [6.583, 3.817, 4.034], [9.137, 6.783, 0.291], [7.353, 3.439, 7.025]], "Si": [[2.212, 8.837, 7.4], [1.562, 4.126, 4.99], [10.377, 2.828, 2.989], [4.476, 3.439, 8.201], [2.841, 3.658, 2.397], [8.557, 0.715, 9.495], [10.266, 7.647, 1.01], [8.23, 3.685, 8.445], [3.826, 6.541, 1.12], [2.188, 8.326, 9.75], [7.661, 6.211, 0.211], [1.213, 5.031, 1.126], [9.355, 0.1, 2.005], [0.926, 0.709, 8.633], [7.363, 3.972, 2.557], [6.232, 9.22, 10.21], [6.44, 7.099, 2.182], [0.851, 6.874, 3.641], [7.881, 6.492, 7.797]], "Ta": [[1.174, 3.503, 8.434], [5.313, 1.933, 0.728], [9.498, 7.907, 6.208], [4.707, 6.823, 8.417], [7.034, 9.683, 4.284], [3.068, 1.124, 6.256], [6.281, 2.794, 5.656], [4.005, 7.947, 4.163]]}}, "run_times": ["a learned potential's quench at 7 K/ps in LAMMPS, 4 melts to a run, 4 runs (398 to 400 atoms): 4,674 to 5,111 s each on 4 vCPUs (AMD EPYC).", "a learned potential's quench of 6 small cells in LAMMPS (79 atoms): 281 s on 4 vCPUs (AMD EPYC).", "r²SCAN relaxation, 6 runs (79 to 82 atoms): 48 to 89 s each on 16 vCPUs (Intel Xeon).", "r²SCAN single point, 6 runs (79 to 82 atoms): 6 to 19 s each on 16 vCPUs (Intel Xeon).", "HSE06 single point, 6 runs (79 to 82 atoms): 18 to 42 s each on 16 vCPUs (Intel Xeon)."]}